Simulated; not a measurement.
{"formula": "In2Se5", "space_group": "C2/c", "property": "effective masses", "method": {"name": "r²SCAN+rVV10 without spin–orbit coupling or phonons, as the bare bands' conductivity masses, averaged over each edge's carriers at 300 K", "program": "The DFT code and BoltzTraP2 26.3.1", "known_error": "In our tests against HSE06 with spin–orbit coupling, r²SCAN's mean masses were 8% off for the electrons of 12 semiconductors and 13% off for the holes of nine, which were mostly too light."}, "notes": ["The layers lie in the ab plane.", "A carrier's mass is the harmonic mean over directions.", "The distance to the next band is the least at one k-point, among the states within 0.1 eV of the edge.", "Values are capped at 50 mₑ. A heavier mass is only rough, and the interpolation's noise can make it far too light.", "Coordinates of k are in the reciprocal axes of the conventional cell.", "The remaining notes are on the crystal's structure and ground state.", "The gap in r²SCAN+rVV10 is typically 20 to 30% too narrow, by our tests."], "caution": "The crystal's structure or ground state is in some doubt; see the notes after the results.", "values": {"electron_mass_mₑ": 0.42, "electron_masses_by_direction_mₑ": {"along a": 0.23, "along b": 0.67, "normal to the ab plane": 0.76}, "electron_mass_within_layers_mₑ": 0.35, "electron_density_of_states_mass_mₑ": 0.44, "effective_density_of_conduction_states_at_300_K_per_cm3": 7.4e+18, "conduction_bottom_at": "Γ", "distance_to_the_next_conduction_band_eV": 0.0, "hole_mass_mₑ": 1.8, "hole_masses_by_direction_mₑ": {"along b": 1.0, "along a": 1.5, "normal to the ab plane": "over 50"}, "hole_mass_within_layers_mₑ": 1.2, "hole_density_of_states_mass_mₑ": 1.9, "effective_density_of_valence_states_at_300_K_per_cm3": 6.4e+19, "valence_top_at": "zone-boundary point k = (1, 0, 0)", "distance_to_the_next_valence_band_eV": 0.0}, "structure": {"cell": {"a": 15.503, "b": 4.089, "c": 37.131, "beta": 98.78}, "sites": [["In", "8f", 0.0099, 0.1161, 0.4451], ["In", "8f", 0.1338, 0.3857, 0.6152], ["In", "8f", 0.2013, 0.2736, 0.7826], ["Se", "4e", 0, 0.2724, 0.25], ["Se", "8f", 0.0355, 0.1105, 0.1275], ["Se", "8f", 0.0514, 0.3756, 0.7999], ["Se", "8f", 0.0884, 0.3893, 0.5416], ["Se", "8f", 0.1719, 0.0258, 0.4675], ["Se", "8f", 0.1878, 0.3314, 0.9182], ["Se", "8f", 0.1898, 0.2787, 0.7083], ["Se", "8f", 0.2018, 0.025, 0.3679]], "relaxed_in": "r²SCAN+rVV10", "starting_structure": "a guess, made by putting other elements into another crystal's structure, and relaxing or resizing it with learned potentials"}, "ground_state": {"method": "r²SCAN+rVV10", "program": "dft", "energy_above_hull_meV_per_atom": 21, "magnetic_order": "none"}, "notes_on_the_results": {"notes": ["Holes, whose edge lies at the zone-boundary point k = (1, 0, 0): 1.04 mₑ along b, 1.47 along a and 89 normal to the ab plane, with a harmonic mean of 1.82. Within the layers the mass runs from 1.04 mₑ along b to 1.47 along a, with a harmonic mean of 1.22. Their density-of-states mass, with all bands and valleys, is 1.87 mₑ. At the edge's own wavevector, the next band lies 0.01 eV lower. Among the states within 0.1 eV of the edge, that vertical distance falls to zero.", "The remaining notes are on the crystal's structure and ground state.", "The crystal's relaxation moved far from the starting structure."]}, "run_times": {"this_property": ["r²SCAN+rVV10 single point with band energies, 6 runs (42 atoms, 20 k-points): from 56 s (bands at 86 k-points) to 7.6 min (bands at 320 k-points) on 16 vCPUs, summing to 20 min.", "BoltzTraP2, band interpolation and Boltzmann transport (42 atoms, 16 bands, 245 irreducible k-points): 14 s on 4 vCPUs (AMD EPYC).", "Together these used 5.3 vCPU-hours."]}}